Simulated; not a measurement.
{"material": "P6₃/mmc Al₅C₃N(0001) on Pn-3m Cu₂O(111)", "family": "junctions of semiconductors and insulators", "design": {"substrate": "Cu2O", "film": "Al5C3N", "fit": 1}, "method": "One abrupt interface between two stoichiometric slabs in vacuum, at 0 K, with the film strained to the substrate. Indices are on the axes of each space group's standard setting. Each crystal was relaxed beforehand in r²SCAN+rVV10 in VASP. The learned potential PET-MAD ranked its faces and endings, and with D3 chose the arrangement, and but for magnetic metals and some other magnets set the film's thinning and inner displacements and each slab's far face, which DFT holds as they are. r²SCAN+rVV10 in our DFT code (PAW, 480 eV, dipole correction) relaxed up to 6 Å on each side of the interface, and the same atoms of each slab alone, for up to three pairs of endings. The values are those of the pair with the highest work of separation less the cost of its two cuts, which is the potential's less what the bare slabs gain in DFT. Band edges are those of the unstrained bulk crystals in HSE06, plus any spin–orbit shift from r²SCAN in VASP, lined up by the atoms' potentials in each slab's middle, and followed to the interface along any field there.", "check_against_measurements": {"summary": "The valence offsets were compared with published measurements on 103 pairs, whatever face was measured, and the conduction offsets on 40, many of them derived from measured gaps. They were 0.91 and 0.93 eV off (root mean square). Half of the valence offsets were within 0.38 eV, but 19 missed by over 1 eV, and the worst by 3.9 eV. Sorted afterwards, those with a face that is said to be made neutral by a partly filled plane, or with a warning of a field, did no better than predicting no change, and those with a gap of over 6 eV were about 1.2 eV off. The work and the dipole are unchecked. About a fifth of the library was added after this comparison: most of its magnets, ordered alloys and semimetals, every crystal of over 24 atoms, and those with Pr, Nd or a noble gas.", "properties": {"valence offset": {"bar": "missed, with a mean error in a change of 0.92 eV, against a bar of 0.35 and 1.76 for predicting no change", "least_change_taken_as_resolved": "0.95 eV"}, "conduction offset": {"bar": "missed, with a mean error in a change of 0.70 eV, against a bar of 0.35 and 1.42 for predicting no change", "least_change_taken_as_resolved": "0.95 eV"}}}, "warnings": ["Nothing tests how far the two crystals would react in time, or whether this interface could be grown. Other faces, endings or oxygen contents can give very different values."], "substrate": {"formula": "Cu2O", "space_group": "Pn-3m", "lattice_lengths_A": [4.24, 4.24, 4.24], "face": "(111)", "cells_in_the_ending": 1, "outer_planes_before_relaxing": "O, Cu₄ at 0.6 Å, O at 1.2 Å, O at 2.4 Å", "on_the_relaxed_bare_face": "each element's outermost atom lies at a depth of 0.0 Å for O and 0.6 Å for Cu", "hse06_gap_eV": 1.95, "r2scan_rvv10_gap_without_spin_orbit_coupling_eV": 0.79, "spin_orbit_coupling_included": true, "bare_ionisation_energy_eV": 5.73, "bare_electron_affinity_eV": 3.78}, "film": {"formula": "Al5C3N", "space_group": "P6_3/mmc", "lattice_lengths_A": [3.322, 3.322, 20.757], "face": "(0001)", "cells_in_the_ending": 1, "outer_planes_before_relaxing": "AlC, Al at 2.2 Å", "on_the_relaxed_bare_face": "each element's outermost atom lies at a depth of 0.0 Å for Al, 0.2 Å for C and 8.2 Å for N", "note": "The lattice lengths are the unstrained crystal's, and the bare levels the strained film's.", "hse06_gap_eV": 2.3, "r2scan_rvv10_gap_without_spin_orbit_coupling_eV": 1.8, "spin_orbit_coupling_included": false, "bare_ionisation_energy_eV": 5.34, "bare_electron_affinity_eV": 3.04}, "fit": "3 cells of Al₅C₃N(0001) on 1 of Cu₂O(111), with [01-10] along [10-1], in 31.1 Å² and 108 atoms; the film is strained by +4.2% and +4.2% in the plane and −1.7% along its normal", "values": {"valence_offset_eV": -0.26, "conduction_offset_eV": 0.09, "work_of_separation_J_per_m2": 1.53, "shortest_distance_across_A": 1.86, "interface_dipole_eV": -0.66, "alignment": "between types I and II, as the two conduction edges are nearly level"}, "standard_errors": {}, "definitions": {"valence_offset_eV": "The film's valence edge less the substrate's.", "conduction_offset_eV": "The film's conduction edge less the substrate's.", "work_of_separation_J_per_m2": "The energy to part the interface into two relaxed slabs, with the film still strained.", "shortest_distance_across_A": "The shortest distance between an atom of the substrate and one of the film.", "interface_dipole_eV": "How far joining raises the film's levels against the substrate's, from where a common vacuum level puts them."}, "search": ["the learned potential PET-MAD, with D3's dispersion, relaxed 32 placings of 2 pairs of endings, and has a work of separation of 1.63 J/m² for this one", "Cu₂O ends, before relaxing and in one cell of its face, in O, Cu₄ at 0.6 Å, O at 1.2 Å, O at 2.4 Å", "Al₅C₃N ends, before relaxing and in one cell of its face, in AlC, Al at 2.2 Å"], "other_endings": ["in the same DFT with Al₅C₃N ending in AlN, AlC at 2.1 Å, which ranks 0.18 J/m² behind: valence offset −0.42 eV, conduction offset −0.07 eV, dipole −0.46 eV and work of separation 1.35 J/m², with a bare ionisation energy of 5.69 eV for Al₅C₃N and Al–O nearest across (its joined cell's furthest atom, of Cu, moved 0.64 Å)"], "bonding": "shortest distance across 1.86 Å (Al–O, the film's atom first); contacts within 1.17 times their covalent radii and 0.7 Å of both atoms' shortest: Al–O 3.2 per nm² at 1.86 Å, C–Cu 3.2 per nm² at 2.03 Å, Al–Cu 6.4 per nm² at 2.48–2.77 Å", "structure": {"cell_A": [[5.996, 0.0, 0.0], [-2.998, 5.193, 0.0], [0.0, 0.0, 56.0]], "symbols": "O Cu Cu Cu Cu O O Cu Cu Cu Cu O O Cu Cu Cu Cu O O Cu Cu Cu Cu O O Cu Cu Cu Cu O O Cu Cu Cu Cu O O Cu Cu Cu Cu O O Cu Cu Cu Cu O O Cu Cu Cu Cu O Al N Al C Al C Al C Al Al N Al C Al C Al C Al Al N Al C Al C Al C Al Al N Al C Al C Al C Al Al N Al C Al C Al C Al Al N Al C Al C Al C Al", "substrate_atoms": 54, "positions_from_the_learned_potential_A": [[3.0, 1.24, 7.59], [0.07, 2.38, 8.47], [4.49, 0.47, 8.26], [1.52, 0.44, 8.24], [2.97, 2.92, 8.26], [3.0, 4.71, 8.75], [-0.02, 3.45, 10.04], [3.0, 4.97, 10.59], [1.47, 2.62, 10.71], [-1.5, 2.6, 10.7], [-0.01, 5.18, 10.61], [2.99, 1.71, 11.22], [0.0, 0.0, 12.42], [3.0, 1.73, 13.03], [-1.5, 4.33, 13.03], [1.5, 4.33, 13.03], [-0.0, 1.73, 13.03], [-0.0, 3.46, 13.64], [3.0, 1.73, 14.87], [-0.0, 3.46, 15.48], [4.5, 0.87, 15.48], [1.5, 0.87, 15.48], [3.0, 3.46, 15.48], [0.0, 0.0, 16.09], [0.0, 3.46, 17.32], [0.0, 0.0, 17.93], [1.5, 2.6, 17.93], [-1.5, 2.6, 17.93], [3.0, -0.0, 17.93], [3.0, 1.73, 18.54], [0.0, 0.0, 19.76], [3.0, 1.73, 20.38], [-1.5, 4.33, 20.38], [1.5, 4.33, 20.38], [0.0, 1.73, 20.38], [0.0, 3.46, 20.99], [3.0, 1.73, 22.21], [0.0, 3.46, 22.82], [4.5, 0.87, 22.82], [1.5, 0.87, 22.82], [3.0, 3.46, 22.82], [-3.0, 5.19, 23.36], [-0.03, 3.47, 24.66], [5.89, 0.14, 25.16], [1.49, 2.6, 25.37], [4.41, 2.61, 25.3], [2.95, 0.08, 25.25], [2.97, 1.75, 26.14], [5.79, 0.22, 26.96], [3.26, 1.31, 28.04], [-1.67, 4.49, 27.19], [1.36, 4.35, 27.33], [-0.14, 1.96, 27.52], [-0.24, 3.72, 27.97], [3.49, 0.77, 48.27], [5.48, 0.77, 48.41], [5.49, 0.77, 46.42], [3.49, 0.76, 46.12], [3.49, 0.77, 44.21], [5.49, 0.77, 43.23], [1.49, 4.23, 42.25], [1.49, 4.23, 40.34], [5.49, 0.77, 40.07], [1.49, 4.23, 38.13], [5.49, 0.77, 38.13], [5.49, 0.77, 36.18], [1.49, 4.23, 35.92], [1.48, 4.28, 34.0], [5.45, 0.76, 33.01], [3.46, 0.76, 31.96], [3.49, 0.78, 29.97], [5.55, 0.76, 29.96], [0.49, 2.5, 48.27], [2.49, 2.5, 48.41], [2.49, 2.5, 46.42], [0.49, 2.5, 46.12], [0.49, 2.5, 44.21], [2.49, 2.5, 43.23], [1.49, 0.77, 42.25], [1.49, 0.77, 40.34], [2.49, 2.5, 40.07], [1.49, 0.77, 38.13], [2.49, 2.5, 38.13], [2.49, 2.5, 36.18], [1.49, 0.77, 35.92], [1.55, 0.76, 34.01], [2.51, 2.48, 33.02], [0.47, 2.49, 32.14], [0.51, 2.47, 30.25], [2.44, 2.58, 29.99], [3.49, 4.23, 48.27], [-0.51, 4.23, 48.41], [-0.51, 4.23, 46.42], [3.49, 4.23, 46.12], [3.49, 4.23, 44.21], [-0.51, 4.23, 43.23], [4.49, 2.5, 42.25], [4.49, 2.5, 40.34], [-0.51, 4.23, 40.07], [4.49, 2.5, 38.13], [-0.51, 4.23, 38.13], [-0.51, 4.23, 36.18], [4.49, 2.5, 35.92], [4.44, 2.45, 34.01], [-0.5, 4.26, 33.02], [3.53, 4.24, 32.08], [3.51, 4.24, 30.15], [-0.5, 4.13, 29.75]], "relaxed_positions_A": [[3.0, 1.24, 7.59], [0.07, 2.38, 8.47], [4.49, 0.47, 8.26], [1.52, 0.44, 8.24], [2.97, 2.92, 8.26], [3.0, 4.71, 8.75], [-0.02, 3.45, 10.04], [3.0, 4.97, 10.59], [1.47, 2.62, 10.71], [-1.5, 2.6, 10.7], [-0.01, 5.18, 10.61], [2.99, 1.71, 11.22], [0.0, 0.0, 12.42], [3.0, 1.73, 13.03], [-1.5, 4.33, 13.03], [1.5, 4.33, 13.03], [0.0, 1.73, 13.03], [0.0, 3.46, 13.64], [3.0, 1.73, 14.87], [0.0, 3.46, 15.48], [4.5, 0.87, 15.48], [1.5, 0.87, 15.48], [3.0, 3.46, 15.48], [0.0, 0.0, 16.09], [0.0, 3.46, 17.32], [0.0, 0.0, 17.93], [1.5, 2.6, 17.93], [-1.5, 2.6, 17.93], [3.0, 0.0, 17.93], [3.0, 1.73, 18.54], [0.0, 0.0, 19.76], [3.0, 1.73, 20.38], [-1.5, 4.33, 20.38], [1.5, 4.33, 20.38], [0.0, 1.73, 20.38], [0.0, 3.46, 20.99], [3.0, 1.73, 22.21], [0.0, 3.46, 22.82], [4.5, 0.87, 22.82], [1.5, 0.87, 22.82], [3.0, 3.46, 22.82], [-3.0, 5.19, 23.35], [-0.03, 3.48, 24.66], [5.88, 0.13, 25.15], [1.48, 2.59, 25.36], [4.41, 2.62, 25.29], [2.95, 0.08, 25.25], [2.97, 1.75, 26.14], [5.77, 0.21, 26.96], [3.26, 1.3, 28.05], [-1.68, 4.51, 27.23], [1.35, 4.32, 27.34], [-0.17, 1.95, 27.49], [-0.25, 3.71, 27.99], [3.49, 0.77, 48.32], [5.49, 0.77, 48.46], [5.5, 0.77, 46.48], [3.5, 0.77, 46.18], [3.49, 0.77, 44.26], [5.49, 0.77, 43.29], [1.5, 4.24, 42.31], [1.5, 4.23, 40.39], [5.49, 0.77, 40.13], [1.5, 4.24, 38.18], [5.5, 0.77, 38.18], [5.49, 0.77, 36.24], [1.5, 4.23, 35.97], [1.49, 4.3, 34.06], [5.45, 0.77, 33.07], [3.47, 0.76, 31.98], [3.5, 0.78, 30.0], [5.56, 0.77, 29.98], [0.5, 2.5, 48.32], [2.49, 2.5, 48.46], [2.5, 2.5, 46.48], [0.5, 2.5, 46.18], [0.5, 2.51, 44.26], [2.5, 2.5, 43.29], [1.5, 0.77, 42.31], [1.5, 0.77, 40.39], [2.5, 2.5, 40.13], [1.5, 0.77, 38.18], [2.5, 2.5, 38.18], [2.5, 2.5, 36.24], [1.5, 0.77, 35.97], [1.56, 0.76, 34.07], [2.52, 2.48, 33.08], [0.49, 2.5, 32.18], [0.52, 2.47, 30.29], [2.45, 2.58, 30.01], [3.49, 4.23, 48.32], [-0.5, 4.23, 48.46], [-0.5, 4.23, 46.48], [3.5, 4.23, 46.18], [3.49, 4.24, 44.26], [-0.5, 4.24, 43.29], [4.49, 2.5, 42.31], [4.49, 2.5, 40.39], [-0.5, 4.23, 40.13], [4.5, 2.5, 38.18], [-0.5, 4.23, 38.18], [-0.5, 4.24, 36.24], [4.49, 2.5, 35.97], [4.44, 2.44, 34.06], [-0.49, 4.28, 33.07], [3.53, 4.24, 32.11], [3.52, 4.24, 30.19], [-0.49, 4.12, 29.78]], "largest_force_eV_per_A": 0.038}, "notes_on_the_results": {"warnings": ["In the slab of Al₅C₃N, the elements' potentials have shifted from the bulk's by amounts that differ by 0.55 eV, and their mean places its edges."]}, "run_times": ["structure search with the learned potential PET-MAD and D3 (108 atoms): 256 s on 16 vCPUs (AMD EPYC).", "r²SCAN+rVV10 potentials and edges of a bulk crystal in our DFT code, 2 runs (6 to 18 atoms): 6 to 10 s each on 16 vCPUs (AMD EPYC).", "HSE06 band edges of a bulk crystal in our DFT code, 2 runs (6 to 18 atoms): 8 to 9 s each on 16 vCPUs (AMD EPYC).", "r²SCAN+rVV10 relaxation of a slab in our DFT code, 5 runs (54 to 108 atoms): 30 to 486 s each on 16 vCPUs (AMD EPYC, Intel Xeon).", "r²SCAN+rVV10 single point of a slab in our DFT code, 5 runs (54 to 108 atoms): 14 to 171 s each on 16 vCPUs (AMD EPYC, Intel Xeon)."]}